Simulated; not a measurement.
{"reaction": "PtCl2(CO)2 + Al(C2H5)3 → Pt(C2H5)Cl(CO)2 + Al(C2H5)2Cl", "what": "Exchange of ligands in the gas: Cl on Pt changes places with C2H5 on the Al of Al(C2H5)3.", "about": "One reaction of two uncharged molecules in the gas. The first is a precursor for atomic layer or chemical vapour deposition, a fragment of one or the product of its earlier exchanges, and the other a co-reactant, etchant, by-product or radical that it may meet. Such reactions run where doses overlap, and are only analogues of those on a surface. The reaction was listed by rule, so the same pair may react faster in another way, and its molecules may never have been made. Each is taken as a monomer, though some, such as BH3 and many of Al's, dimerise. Formulas show which atoms are joined, and no multiple bonds.", "method": {"program": "PySCF 2.15.1, in Gaussian basis sets with density fitting. Elements beyond Kr have scalar-relativistic core potentials, and lighter ones no relativity.", "search": "The learned potential OrbMol-v2 searched each molecule's shapes, conformers and spins. It sought the path from random guesses with the bonds half made, and by drawing the free molecules together, and followed each saddle down on both sides. Isomers of one complex are taken to interconvert freely.", "structures": "The lowest few forms of each molecule and the lowest path's saddles were relaxed in ωB97X-D3(BJ), in def2-TZVP with def2-SVP on C and H. So were that path's intermediates, and the reactants' complex and the deepest one where the potential binds them by over 34 kJ/mol, in one whole spin. That functional also gave the harmonic vibrations (by finite differences), the dipoles, the Mayer bond orders and the Hirshfeld charges, whose free atoms are spherical, spin-restricted Hartree–Fock ones.", "energies": "Single points on those structures in def2-TZVPD, with no counterpoise correction. ωB97M-V is the main method, and each molecule has the spin that is lowest in it. Open shells are unrestricted, and so is a singlet saddle, pair's complex or molecule with a partly filled d shell, where ωB97X-D3(BJ) finds that lower. Those states were tested for stability only in that functional, from which the others start. The d⁰ molecules of Cr, Ru and Os were tested too, unless a doubt says otherwise, but are taken as open shells only where all four functionals prefer that by 8 kJ/mol or more, since exact exchange favours it. Other singlet molecules are restricted and untested. r²SCAN has no exact exchange, and usually puts barriers too low. Spin–orbit coupling is left out, but for the levels of free O, OH and halogen atoms, which are from separate first-order PBE0 runs in our DFT code.", "CCSD(T)": "On restricted Hartree–Fock orbitals with a frozen core, in def2-TZVPP, plus MP2's change on going to def2-QZVPP. It isn't extrapolated to a complete basis. Transition metals' outer s and p shells, and the d shells of Ga to Br and In to I, are correlated in these valence bases with no counterpoise correction, which overbinds their saddles and complexes (by up to 26 kJ/mol, or 39%, in a few tests in MP2).", "thermal_terms": "Ideal gases at 1 bar, of rigid rotors with unscaled harmonic vibrations, each in one conformer. The entropy of modes under about 100 cm⁻¹ is damped by Grimme's formula. All the methods share these terms.", "rates": "Transition-state theory from the free reactants over each saddle, with Eckart's tunnelling. That is in series with their meeting, as hard spheres 5 Å across, and with the products' parting, by detailed balance with such a meeting (or for a single product, with its falling apart at kT/h). They're forward rates, in the limit of high pressure, with any complex in a steady state. An error of 10 kJ/mol changes one eightfold at 300 °C. The shared entropies' error can be tenfold too, and isn't in the spread."}, "known_errors": ["Against measurements on small molecules, ωB97M-V missed three of our five marks. Its reaction enthalpies are off by 7 kJ/mol on average (8%) in 27 cases with no transition metal, which passed, and by 20 (24%) in 14 with one, which missed. Its 16 rates of abstraction are off threefold on average, which passed. Its 12 other rates are off twentyfold, and their changes between like cases by 106%, which missed. The worst are its only two of transition metals: Ti(NMe2)4 with NH3 is ten million times too slow, for no known reason, and Fe(CO)4 with H2, which changes spin, 20,000 times too fast. Its 20 activation energies are off by 7 kJ/mol (42%), which missed. In that order CCSD(T), which lacks that Ti case, is off by 6%, 16%, elevenfold, eightfold and 21%. Four more cases have no calculated rate. Nearly all the rates are of silanes and germanes, and none is of Mo, W, Ru, Rh or Ir, nor of an exchange between centres, a silylation, an addition to an oxo or a transfer of O.", "In 47 random cases with a rate, most of them small, a separate search from other random starts gave one over ten times higher in 1 (2%), by 300,000 times, and over ten times lower in 2.", "DFT refines only the potential's lowest saddle for a stage, unless that fails. "], "molecules": {"PtCl2(CO)2": {"spin": "singlet", "reacting_bonds": ["Pt–Cl 2.28 Å, order 0.81"], "charges_e": ["Pt +0.33"], "dipole_D": 5.68, "symmetry_number": 2}, "Al(C2H5)3": {"spin": "singlet", "reacting_bonds": ["Al–C 1.96 Å, order 1.03"], "charges_e": ["Al +0.57"], "dipole_D": 0.0, "symmetry_number": 3}, "Pt(C2H5)Cl(CO)2": {"spin": "singlet", "reacting_bonds": ["Pt–C 2.08 Å, order 0.84"], "charges_e": ["Pt +0.30"], "dipole_D": 3.78, "symmetry_number": 1}, "Al(C2H5)2Cl": {"spin": "singlet", "reacting_bonds": ["Al–Cl 2.11 Å, order 1.14"], "charges_e": ["Al +0.56"], "dipole_D": 2.16, "symmetry_number": 2}}, "reaction_enthalpy_at_298_K_kJ_mol": {"ωB97M-V": -124.2, "PW6B95-D3(BJ)": -122.2, "PBE0-D3(BJ)": -120.6, "r²SCAN-D4": -122.0, "CCSD(T)": -131.8, "range": "11.2 kJ/mol, 9% of their mean size", "signs": "agree"}, "of_which_zero_point_kJ_mol": 4.8, "reaction_entropy_at_298_K_J_mol_K": 6.7, "ωB97M-V_reaction_free_energy_at_1_bar_kJ_mol": {"100 °C": -126.8, "200 °C": -127.5, "300 °C": -128.2, "400 °C": -128.9}, "paths": [{"whole_spin": "singlet", "tries": 208, "path": "The lowest found. A lower one may exist.", "stages": [{"saddle_between": "the reactants' complex and the products' complex, by descents on the potential, whose saddle is like this one", "imaginary_mode_cm-1": "156i", "enthalpy_over_the_free_reactants_at_298_K_kJ_mol": {"ωB97M-V": -10.8, "PW6B95-D3(BJ)": -13.8, "PBE0-D3(BJ)": -14.1, "r²SCAN-D4": -14.7, "range": "3.9 kJ/mol, 29% of their mean size", "signs": "agree"}, "of_which_zero_point_kJ_mol": 6.4, "entropy_at_298_K_J_mol_K": -206.2, "parting": ["Pt–Cl 2.45 Å, order 0.49", "Al–C 2.09 Å, order 0.79"], "forming": ["Pt–C 2.55 Å, order 0.17", "Al–Cl 2.32 Å, order 0.52"], "charge_on_the_first_reactants_atoms_e": 0.25, "structure_Å": "Pt 0.00 0.00 0.00; C -1.64 0.67 0.62; O -2.63 1.06 1.03; C -0.58 -0.28 -1.80; O -0.91 -0.41 -2.87; Cl 2.26 0.32 -0.89; Cl 0.72 0.48 2.13; Al 2.09 -1.98 -0.60; C 3.64 -2.41 0.52; H 3.73 -3.51 0.56; H 4.55 -2.07 0.00; C 3.61 -1.83 1.94; H 2.72 -2.16 2.50; H 3.57 -0.73 1.93; H 4.49 -2.12 2.54; C 1.98 -2.68 -2.44; H 1.11 -2.29 -3.00; H 1.81 -3.78 -2.38; C 3.27 -2.40 -3.23; H 4.15 -2.83 -2.72; H 3.46 -1.32 -3.32; H 3.25 -2.81 -4.25; C 0.33 -2.50 0.39; H 0.04 -2.22 1.41; H 1.05 -3.33 0.60; C -0.85 -3.12 -0.38; H -1.74 -2.48 -0.35; H -1.15 -4.10 0.05; H -0.61 -3.30 -1.44"}], "lowest_complexes_found": [{"what": "the products' complex", "enthalpy_over_the_free_reactants_at_298_K_kJ_mol": {"ωB97M-V": -206.6, "PW6B95-D3(BJ)": -201.6, "PBE0-D3(BJ)": -199.0, "r²SCAN-D4": -196.0, "range": "10.6 kJ/mol, 5% of their mean size", "signs": "agree"}, "entropy_at_298_K_J_mol_K": -186.4, "parting": ["Pt–Cl 3.12 Å, order 0.15", "Al–C 4.34 Å, order 0.00"], "forming": ["Pt–C 2.08 Å, order 0.86", "Al–Cl 2.19 Å, order 0.88"], "other_bonds_between_the_two": ["Cl–Al 2.38 Å, order 0.51"], "charge_on_the_first_reactants_atoms_e": 0.14}, {"what": "the reactants' complex", "enthalpy_over_the_free_reactants_at_298_K_kJ_mol": {"ωB97M-V": -56.6, "PBE0-D3(BJ)": -53.2, "r²SCAN-D4": -49.8, "range": "6.8 kJ/mol, 13% of their mean size", "signs": "agree"}, "entropy_at_298_K_J_mol_K": -183.3, "parting": ["Pt–Cl 2.30 Å, order 0.65", "Al–C 1.97 Å, order 1.02"], "forming": ["Pt–C 3.69 Å, order 0.00", "Al–Cl 2.51 Å, order 0.36"], "charge_on_the_first_reactants_atoms_e": 0.34}]}], "rates": {"°C": [100, 200, 300, 400], "log10_rate_constant_cm3_per_molecule_and_s": {"ωB97M-V": [-15.7, -15.8, -15.9, -15.9], "PW6B95-D3(BJ)": [-15.3, -15.5, -15.6, -15.6], "PBE0-D3(BJ)": [-15.2, -15.5, -15.6, -15.6], "r²SCAN-D4": [-15.1, -15.4, -15.5, -15.6], "range": [0.6, 0.4, 0.4, 0.3]}, "ωB97M-V_log10_chance_per_collision": [-6.1, -6.3, -6.3, -6.4], "ωB97M-V_limited_at_300_°C_by": "a saddle", "ωB97M-V_tunnelling_factor_at_the_highest_saddle": [1.0, 1.0, 1.0, 1.0]}, "doubts": ["Some of these results are doubtful; see the notes after them."], "notes_on_the_results": {"doubts": ["A complex didn't converge in PW6B95-D3(BJ).", "Its highest saddle lies below the free reactants in electronic energy, where transition-state theory overstates the rate. No barrier was sought on the way into the complex before it."]}, "run_times": ["search over shapes, conformers and spins, with the learned potential OrbMol-v2, 4 runs (7 to 22 atoms): 25 to 98 s each on 4 vCPUs (AMD EPYC, Intel Xeon).", "ωB97X-D3(BJ) relaxations and vibrations, and single points in four functionals, in PySCF (7 atoms): 2,332 s on 16 vCPUs (AMD EPYC).", "ωB97X-D3(BJ) relaxations and vibrations, and single points in four functionals, in PySCF, 3 runs (13 to 22 atoms): 462 to 1,450 s each on 8 vCPUs (AMD EPYC).", "search for a reaction's path, with the learned potential OrbMol-v2, 2 runs (29 atoms): 2,597 to 3,527 s each on 16 vCPUs (AMD EPYC).", "ωB97X-D3(BJ) saddle search and vibrations, and single points in four functionals, in PySCF (29 atoms): 5,019 s on 16 vCPUs (AMD EPYC).", "ωB97X-D3(BJ) relaxation of a complex, its vibrations, and single points in four functionals, in PySCF, 2 runs (29 atoms): 4,364 to 8,944 s each on 16 vCPUs (AMD EPYC).", "CCSD(T) in a triple-zeta basis, and MP2 in that and a quadruple-zeta one, in PySCF, 3 runs (7 to 16 atoms): 795 to 3,044 s each on 16 vCPUs (AMD EPYC).", "CCSD(T) in a triple-zeta basis, and MP2 in that and a quadruple-zeta one, in PySCF (22 atoms): 1,993 s on 32 vCPUs (AMD EPYC)."]}